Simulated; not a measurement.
{"series": "Slip in L1₂ Cu3Pd", "what_changes": "the fault or slip", "about": "These values are gathered from the members' own records, and the series may have further members that aren't given here. A pair of members is compared in the methods that have both. The methods disagree on it if two put it in opposite orders, each by more than any stated margin, and it's otherwise too close to tell if one is within that margin. Signs are counted likewise. A percentage is null where the mean size is within the margin. Agreement between methods doesn't show that they're right.", "quantities": [{"quantity": "the highest energy on the straight path, in mJ/m²", "methods_and_checks": ["r²SCAN relaxed a member in the DFT code, with plane waves and PAW, and any other functional is a single point on that structure, scaled to its own volume but for HSE06 and TASK. The energy of slip hasn't been checked against measurements."], "members": [{"member": "slip by 1/2[1 -1 0] on (1 1 1)", "r2SCAN": 566.0, "PBEsol": 608.0, "RPBE": 482.0, "LDA": 637.0}, {"member": "slip by 1/2[1 1 0] on (0 0 1)", "r2SCAN": 815.0, "PBEsol": 889.0, "RPBE": 698.0, "LDA": 927.0}, {"member": "slip by 1/6[1 1 -2] on (1 1 1)", "r2SCAN": 185.0, "PBEsol": 196.0, "RPBE": 157.0, "LDA": 206.0}], "agreement": {"margin": 5.0, "all methods": {"on_each_member's_sign": {"agree": 3, "disagree": 0}, "on_each_pair's_order": {"agree": 3, "disagree": 0}}, "PBEsol against r2SCAN": {"on_each_member's_sign": {"agree": 3, "disagree": 0}, "on_each_pair's_order": {"agree": 3, "disagree": 0}, "mean_difference": 42.3, "mean_absolute_difference_as_percent_of_the_mean_size": 8.1, "mean_absolute_difference_in_changes_between_members_as_percent_of_their_mean_size": 10.0}, "RPBE against r2SCAN": {"on_each_member's_sign": {"agree": 3, "disagree": 0}, "on_each_pair's_order": {"agree": 3, "disagree": 0}, "mean_difference": -76.3, "mean_absolute_difference_as_percent_of_the_mean_size": 14.6, "mean_absolute_difference_in_changes_between_members_as_percent_of_their_mean_size": 14.1}, "LDA against r2SCAN": {"on_each_member's_sign": {"agree": 3, "disagree": 0}, "on_each_pair's_order": {"agree": 3, "disagree": 0}, "mean_difference": 68.0, "mean_absolute_difference_as_percent_of_the_mean_size": 13.0, "mean_absolute_difference_in_changes_between_members_as_percent_of_their_mean_size": 14.4}}}]}